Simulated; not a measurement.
{"property": "nucleation of a metal on a surface: a small cluster, flat against heaped", "metal": "Ir", "atoms": 5, "substrate": "monolayer WS₂", "series": ["Ir clusters on monolayer WS₂, by the number of atoms", "Clusters of 5 atoms on monolayer WS₂, by the metal", "Clusters of 5 Ir atoms, by the substrate"], "slab": "It's one free-standing layer. Its cell has 48 atoms.", "method": "Plane-wave PAW DFT, with a dipole correction, a 2×2 k-mesh and 0.03 eV of Gaussian smearing, from which the energies are extrapolated to none. r²SCAN+rVV10 (cutoff 570 eV) chose the structures. PBEsol (420 eV) and rev-vdW-DF2 (420 eV) relaxed those again wherever they give a value, with no wider search. Each of these has its own lattice constant. In the DFT code each final energy had a search for lower electronic states with collinear spins, which doesn't try every magnetic order. There is no spin–orbit, zero-point or thermal term, and no vibrations were calculated. The free atom is in each method's lowest state, which needn't be the real atom's.", "search": "The learned potentials PET-MAD-S v1.6.0 and PET-OMat-S v1.0.0 (with D3) and a third one relaxed 470 random, grown and altered starts, and any that split or came within 4.3 Å of its periodic image was dropped. r²SCAN+rVV10 at 450 eV on a 1×1 k-mesh shifted off Γ began to relax 23 of their low structures, and went on with 2, of which 2 had the full settings. A potential also chose some of the relaxations' steps, but every structure here ends on DFT's own forces (at most 0.06 eV/Å, or 0.08 in the other relaxed methods).", "definitions": "A cluster is heaped if an atom sits on top of others, or stands over 1.2 Å above one and clearly further from the slab, so an upright one counts. Any other is called flat, and can be tilted, puckered or even three-dimensional. Either may be a saddle. One under which a bond of the slab has parted counts apart, as reacted. Reactions, alloying and defects weren't searched for. But for their difference, the energies are of the lower of flat and heaped, and a positive binding is a gain.", "known_errors": "This method missed our own marks against measurements. In r²SCAN+rVV10, dimers' binding on metals had a median error of 47% (0.09 eV; always guessing the measured median gives 34%), too strong in 6 of 14, with the right sign in 10 of 11 changes over 0.1 eV. Lone atoms' binding, nearly all on metals, had a median error of 26% (0.53 eV; always guessing the measured median gives 15%), too strong in 21 of 26, with the right sign in 48 of 62 changes over 0.1 eV. Whether the flat cluster of six is the lower gave the observed wetting in 50 of 59 pairs, and wrongly said 'wets' in 9 and 'does not wet' in 0, while guessing that metals alone are wetted gets 50. No nitride, silica or passivated face was among these. A search of twice the effort from another seed, on 25 random pairs of this sort, ended over 0.1 eV lower for 8 of 129 structures and as much higher for 1 (by at most 1.2 eV, or 11% of that one's binding against free atoms). It found 6 forms that the first hadn't, and missed 3. With a denser mesh (and a metal one layer thicker) or a wider sheet, the binding per atom of 12 clusters of four against free atoms moved by at most 0.09 eV (2%). Heaped less flat moved by at most 0.11 eV (10% of its mean size), but for one case whose new search missed the lowest heap, by 2.0 eV.", "doubts": ["Some of these results are doubtful; see the notes after them."], "energies_eV": {"heaped less flat, for the whole cluster (positive if flat is lower)": {"r²SCAN+rVV10": -1.34, "PBEsol": -1.36, "rev-vdW-DF2": -1.35}, "binding per atom, against lone adatoms": {"r²SCAN+rVV10": 1.79, "PBEsol": 1.62, "rev-vdW-DF2": 1.76}, "binding of the last atom, against a lone adatom": {"r²SCAN+rVV10": 3.09, "PBEsol": 2.53, "rev-vdW-DF2": 2.87}, "energy per atom over the bulk metal": {"r²SCAN+rVV10": 2.99, "PBEsol": 3.02, "rev-vdW-DF2": 2.87}, "binding per atom, against free atoms": {"r²SCAN+rVV10": 4.59, "PBEsol": 5.36, "rev-vdW-DF2": 4.84}, "binding against two clusters, of 3 and 2 atoms": {"r²SCAN+rVV10": 4.46, "PBEsol": 4.21, "rev-vdW-DF2": 4.47}}, "agreement_on_the_sign": {"heaped less flat, for the whole cluster (positive if flat is lower)": "all 3 methods agree", "binding per atom, against lone adatoms": "all 3 methods agree"}, "structures_in_r²SCAN+rVV10": {"surface_cell_ang": [[12.68, 0.0], [6.34, 10.98]], "flat": {"shape": "planar", "raised_atoms": 0, "distances_between_neighbours_ang": [2.44, 2.45, 2.52, 2.53, 2.54, 2.55, 2.61], "each_atom's_nearest_in_the_slab_ang": ["S 2.15", "S 2.18", "S 2.18", "S 2.18", "S 2.18"], "heights_over_the_clean_slab's_highest_atom_but_H_ang": [2.02, 2.13, 2.08, 2.08, 2.13], "largest_move_of_a_slab_atom_but_H_ang": 0.13, "bader_charge_e": 0.2, "atoms'_Hirshfeld_moments_muB": [0.7, 0.7, 1.2, 1.2, 0.6], "moment_of_the_cell_muB": 5.0, "highest_filled_and_lowest_empty_level_on_the_mesh_from_the_vacuum_eV": [-4.79, -4.62], "binding_within_the_cluster_lifted_off_and_frozen_eV": 16.75, "binding_of_that_frozen_cluster_to_the_slab_eV": 4.85, "distance_to_its_periodic_image_ang": 7.6, "atoms_from_its_middle_ang": ["Ir -0.78 -0.45 -0.07", "Ir -1.99 1.76 0.04", "Ir 0.46 1.77 -0.01", "Ir 1.77 -0.48 -0.01", "Ir 0.54 -2.60 0.04"], "nearest_slab_atoms_ang": ["S -0.94 -0.53 -2.21", "S 0.69 -3.23 -2.04", "S 0.75 2.26 -2.11", "S -2.46 2.22 -2.04", "S 2.33 -0.47 -2.11"]}, "heaped": {"shape": "three-dimensional", "raised_atoms": 1, "distances_between_neighbours_ang": [2.4, 2.4, 2.41, 2.41, 2.55, 2.55, 2.56, 2.56, 3.28], "each_atom's_nearest_in_the_slab_ang": ["S 4.48", "S 2.31", "S 2.17", "S 2.17", "S 2.30"], "heights_over_the_clean_slab's_highest_atom_but_H_ang": [4.04, 2.19, 2.08, 2.08, 2.21], "largest_move_of_a_slab_atom_but_H_ang": 0.16, "bader_charge_e": 0.27, "atoms'_Hirshfeld_moments_muB": [-0.1, 0.7, 0.7, 0.7, 0.7], "moment_of_the_cell_muB": 3.0, "highest_filled_and_lowest_empty_level_on_the_mesh_from_the_vacuum_eV": [-4.94, -4.29], "binding_within_the_cluster_lifted_off_and_frozen_eV": 17.71, "binding_of_that_frozen_cluster_to_the_slab_eV": 5.23, "distance_to_its_periodic_image_ang": 9.4, "atoms_from_its_middle_ang": ["Ir 0.01 0.00 1.52", "Ir 1.52 -0.88 -0.33", "Ir -0.82 -1.42 -0.44", "Ir 0.82 1.42 -0.44", "Ir -1.52 0.88 -0.31"], "nearest_slab_atoms_ang": ["S 0.85 1.49 -2.61", "S -0.87 -1.48 -2.61", "S -2.31 1.34 -2.43", "S 2.29 -1.32 -2.46"]}}, "lone_adatom": {"binding_against_the_free_atom_eV": {"r²SCAN+rVV10": 2.8, "PBEsol": 3.74, "rev-vdW-DF2": 3.09}, "in_r²SCAN+rVV10": {"each_atom's_nearest_in_the_slab_ang": ["S 2.22, S 2.24, S 2.24"], "heights_over_the_clean_slab's_highest_atom_but_H_ang": [1.14], "largest_move_of_a_slab_atom_but_H_ang": 0.17, "bader_charge_e": 0.15, "atoms'_Hirshfeld_moments_muB": [0.6], "moment_of_the_cell_muB": 1.0, "highest_filled_and_lowest_empty_level_on_the_mesh_from_the_vacuum_eV": [-5.17, -4.82]}}, "free_atom's_unpaired_electrons": {"r²SCAN+rVV10": 3.0, "PBEsol": 3.0, "rev-vdW-DF2": 3.0, "HSE06+D3(BJ)": 3.0}, "bulk_metal_cohesive_energy_eV": {"r²SCAN+rVV10": 7.58, "PBEsol": 8.38, "rev-vdW-DF2": 7.71}, "clean_slab_in_r²SCAN+rVV10": {"band_edges_from_the_vacuum_on_a_3x3_mesh_through_Gamma_eV": [-5.95, -3.98]}, "other_runs": "Those of the lone adatom, the clean slab and the other references are in this pair's record of two atoms, and each smaller cluster's in its own.", "notes_on_the_results": {"doubts": ["With 2 Ir a reacted structure lies lower in r²SCAN+rVV10, so the intact ones that the energies use are only metastable."]}, "run_times": ["relaxations with a learned potential, and not DFT, 5 runs (53 atoms): 1 to 21 s each on one shared H100.", "search for a cluster's structures on the learned potential PET-MAD-S v1.6.0 (53 atoms): 145 s on 8 vCPUs (Intel Xeon).", "search for a cluster's structures on the learned potential PET-OMat-S v1.0.0 (53 atoms): 161 s on 8 vCPUs (AMD EPYC).", "r²SCAN+rVV10 points of a first look at a cluster, in the DFT code, 12 runs (53 atoms): 92 to 295 s each on 8 vCPUs (AMD EPYC, Intel Xeon).", "r²SCAN+rVV10 points of a first look at a cluster (first steps chosen on PET-MAD-S v1.6.0, corrected to them), in the DFT code, 5 runs (53 atoms): 116 to 152 s each on 8 vCPUs (AMD EPYC).", "r²SCAN+rVV10 points of a first look at a cluster (first steps chosen on PET-OMat-S v1.0.0, corrected to them), in the DFT code, 6 runs (53 atoms): 123 to 263 s each on 8 vCPUs (AMD EPYC, Intel Xeon).", "r²SCAN+rVV10 points that relax a cluster (first steps chosen on PET-OMat-S v1.0.0, corrected to them), in the DFT code (53 atoms): 50 s on 8 vCPUs (AMD EPYC).", "r²SCAN+rVV10 points that relax a cluster, in the DFT code (53 atoms): 63 s on 8 vCPUs (Intel Xeon).", "r²SCAN+rVV10 points that relax a cluster, with the search for lower states (first steps chosen on PET-OMat-S v1.0.0, corrected to them), in the DFT code (53 atoms): 583 s on 16 vCPUs (AMD EPYC).", "r²SCAN+rVV10 points that relax a cluster, with the search for lower states, in the DFT code (53 atoms): 869 s on 16 vCPUs (Intel Xeon).", "PBEsol points that relax a cluster, with the search for lower states (first steps chosen on PET-OMat-S v1.0.0, corrected to them), in the DFT code (53 atoms): 139 s on 16 vCPUs (AMD EPYC).", "rev-vdW-DF2 points that relax a cluster, with the search for lower states (first steps chosen on PET-OMat-S v1.0.0, corrected to them), in the DFT code (53 atoms): 315 s on 16 vCPUs (Intel Xeon).", "r²SCAN+rVV10 single points of a cluster lifted off its slab, with the search for lower states, in the DFT code, 2 runs (5 atoms): 571 to 802 s each on 8 vCPUs (AMD EPYC, Intel Xeon).", "PBEsol points that relax a cluster, with the search for lower states, in the DFT code (53 atoms): 205 s on 16 vCPUs (AMD EPYC).", "rev-vdW-DF2 points that relax a cluster, with the search for lower states, in the DFT code (53 atoms): 253 s on 16 vCPUs (AMD EPYC)."]}